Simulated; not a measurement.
{"material": "F-43m CdS(110) on F-43m BAs(110)", "family": "junctions of semiconductors and insulators", "design": {"substrate": "BAs", "film": "CdS F-43m", "fit": 1}, "method": "One abrupt interface between two stoichiometric slabs in vacuum, at 0 K, with the film strained to the substrate. Indices are on the axes of each space group's standard setting. Each crystal was relaxed beforehand in r²SCAN+rVV10 in VASP. The learned potential PET-MAD ranked its faces and endings, and with D3 chose the arrangement, and but for magnetic metals and some other magnets set the film's thinning and inner displacements and each slab's far face, which DFT holds as they are. r²SCAN+rVV10 in our DFT code (PAW, 480 eV, dipole correction) relaxed up to 6 Å on each side of the interface, and the same atoms of each slab alone, for up to three pairs of endings. The values are those of the pair with the highest work of separation less the cost of its two cuts, which is the potential's less what the bare slabs gain in DFT. Band edges are those of the unstrained bulk crystals in HSE06, plus any spin–orbit shift from r²SCAN in VASP, lined up by the atoms' potentials in each slab's middle, and followed to the interface along any field there.", "check_against_measurements": {"summary": "The valence offsets were compared with published measurements on 103 pairs, whatever face was measured, and the conduction offsets on 40, many of them derived from measured gaps. They were 0.91 and 0.93 eV off (root mean square). Half of the valence offsets were within 0.38 eV, but 19 missed by over 1 eV, and the worst by 3.9 eV. Sorted afterwards, those with a face that is said to be made neutral by a partly filled plane, or with a warning of a field, did no better than predicting no change, and those with a gap of over 6 eV were about 1.2 eV off. The work and the dipole are unchecked. About a fifth of the library was added after this comparison: most of its magnets, ordered alloys and semimetals, every crystal of over 24 atoms, and those with Pr, Nd or a noble gas.", "properties": {"valence offset": {"bar": "missed, with a mean error in a change of 0.92 eV, against a bar of 0.35 and 1.76 for predicting no change", "least_change_taken_as_resolved": "0.95 eV"}, "conduction offset": {"bar": "missed, with a mean error in a change of 0.70 eV, against a bar of 0.35 and 1.42 for predicting no change", "least_change_taken_as_resolved": "0.95 eV"}}}, "known_limit": "Our DFT code often warns that a k-mesh, which is shifted off Γ, lacks the crystal's symmetry. For 107 bulk crystals with that warning, the HSE06 gaps were within 0.1 eV of VASP's. Its effect on the slabs is untested.", "warnings": ["Nothing tests how far the two crystals would react in time, or whether this interface could be grown. Other faces, endings or oxygen contents can give very different values."], "caution": "Some of these results are doubtful; see the notes after them.", "substrate": {"formula": "BAs", "space_group": "F-43m", "lattice_lengths_A": [4.78, 4.78, 4.78], "face": "(110)", "cells_in_the_ending": 1, "outer_planes_before_relaxing": "BAs, BAs at 1.7 Å", "on_the_relaxed_bare_face": "each element's outermost atom lies at a depth of 0.0 Å for As and 0.5 Å for B", "hse06_gap_eV": 1.75, "r2scan_rvv10_gap_without_spin_orbit_coupling_eV": 1.34, "spin_orbit_coupling_included": true, "bare_ionisation_energy_eV": 5.45, "bare_electron_affinity_eV": 3.69}, "film": {"formula": "CdS", "space_group": "F-43m", "lattice_lengths_A": [5.862, 5.862, 5.862], "face": "(110)", "cells_in_the_ending": 1, "outer_planes_before_relaxing": "CdS, CdS at 2.1 Å", "on_the_relaxed_bare_face": "each element's outermost atom lies at a depth of 0.0 Å for S and 0.6 Å for Cd", "note": "The lattice lengths are the unstrained crystal's, and the bare levels the strained film's.", "hse06_gap_eV": 2.11, "r2scan_rvv10_gap_without_spin_orbit_coupling_eV": 1.5, "spin_orbit_coupling_included": true, "bare_ionisation_energy_eV": 6.68, "bare_electron_affinity_eV": 4.57}, "fit": "2 cells of CdS(110) on 3 of BAs(110), with [001] along [1-1-2], in 48.5 Å² and 128 atoms; the film is strained by −0.1% and −0.1% in the plane and +0.2% along its normal", "values": {"valence_offset_eV": -1.74, "conduction_offset_eV": -1.38, "work_of_separation_J_per_m2": 0.85, "shortest_distance_across_A": 1.92, "interface_dipole_eV": -0.5, "alignment": "staggered (type II), with the lower conduction edge in CdS and the higher valence edge in BAs"}, "standard_errors": {"valence_offset_eV": 0.2, "conduction_offset_eV": 0.2, "interface_dipole_eV": 0.2}, "definitions": {"valence_offset_eV": "The film's valence edge less the substrate's.", "conduction_offset_eV": "The film's conduction edge less the substrate's.", "work_of_separation_J_per_m2": "The energy to part the interface into two relaxed slabs, with the film still strained.", "shortest_distance_across_A": "The shortest distance between an atom of the substrate and one of the film.", "interface_dipole_eV": "How far joining raises the film's levels against the substrate's, from where a common vacuum level puts them.", "standard_errors": "Rough allowances for tied endings, a field in a slab, charge in r²SCAN's bands or a semimetal's gap on the k-mesh. They aren't statistical, and leave out the method's own error."}, "search": ["the learned potential PET-MAD, with D3's dispersion, relaxed 32 placings, and has a work of separation of 0.88 J/m² for this one", "BAs ends, before relaxing and in one cell of its face, in BAs, BAs at 1.7 Å", "CdS ends, before relaxing and in one cell of its face, in CdS, CdS at 2.1 Å"], "other_endings": [], "bonding": "shortest distance across 1.92 Å (S–B, the film's atom first); contacts within 1.17 times their covalent radii and 0.7 Å of both atoms' shortest: S–B 2.1 per nm² at 1.92 Å, Cd–B 2.1 per nm² at 2.23 Å, S–As 2.1 per nm² at 2.34 Å, Cd–As 2.1 per nm² at 2.52 Å", "structure": {"cell_A": [[3.38, 4.78, 0.0], [-6.761, 4.78, 0.0], [0.0, 0.0, 60.48]], "symbols": "B As B As B As B As B As B As B As B As B As B As B As B As B As B As B As B As B As B As B As B As B As B As B As B As B As B As B As B As B As B As B As B As B As B As B As B As B As B As B As B As B As B As Cd S Cd S Cd S Cd S Cd S Cd S Cd S Cd S Cd S Cd S Cd S Cd S Cd S Cd S Cd S Cd S Cd S Cd S Cd S Cd S Cd S Cd S", "substrate_atoms": 84, "positions_from_the_learned_potential_A": [[-1.69, 6.9, 8.34], [-3.38, 5.9, 7.81], [-3.38, 9.56, 9.64], [-5.07, 3.61, 9.65], [-1.69, 7.16, 11.36], [-3.38, 5.97, 11.34], [-3.38, 4.78, 13.03], [-1.69, 8.37, 13.03], [-1.69, 7.17, 14.72], [-3.38, 5.98, 14.72], [-3.38, 4.78, 16.41], [-5.07, 3.59, 16.41], [-1.69, 7.17, 18.1], [-3.38, 5.98, 18.1], [-3.38, 9.56, 19.79], [-5.07, 3.59, 19.79], [-1.69, 7.17, 21.48], [-3.38, 5.98, 21.48], [-3.38, 4.78, 23.17], [-5.07, 3.59, 23.17], [-1.69, 7.17, 24.86], [-3.38, 5.98, 24.86], [-3.37, 4.77, 26.52], [-5.06, 3.58, 26.54], [-1.66, 7.18, 28.23], [-3.34, 6.01, 28.2], [-3.34, 4.59, 29.6], [-5.1, 3.7, 29.85], [-5.07, 6.9, 8.34], [-0.0, 1.12, 7.81], [-0.0, 4.78, 9.64], [1.69, 3.61, 9.65], [-5.07, 7.16, 11.36], [0.0, 1.19, 11.34], [0.0, 0.0, 13.03], [1.69, 3.59, 13.03], [1.69, 2.39, 14.72], [0.0, 1.2, 14.72], [0.0, 0.0, 16.41], [1.69, 3.59, 16.41], [-5.07, 7.17, 18.1], [0.0, 1.2, 18.1], [-0.0, 4.78, 19.79], [1.69, 3.59, 19.79], [1.69, 2.39, 21.48], [0.0, 1.2, 21.48], [0.0, 0.0, 23.17], [1.69, 3.59, 23.17], [-5.07, 7.17, 24.86], [-0.0, 1.2, 24.86], [-3.38, 9.56, 26.54], [1.69, 3.59, 26.55], [-5.07, 7.13, 28.21], [-0.03, 1.22, 28.2], [-0.03, 0.05, 29.83], [1.76, 3.57, 29.87], [-1.69, 2.12, 8.34], [-0.0, 5.9, 7.81], [-3.38, 4.78, 9.64], [-1.69, 3.61, 9.65], [-1.69, 2.38, 11.36], [0.0, 5.97, 11.34], [0.0, 4.78, 13.03], [-1.69, 3.59, 13.03], [-1.69, 2.39, 14.72], [0.0, 5.98, 14.72], [0.0, 4.78, 16.41], [-1.69, 3.59, 16.41], [-1.69, 2.39, 18.1], [0.0, 5.98, 18.1], [-3.38, 4.78, 19.79], [-1.69, 3.59, 19.79], [-1.69, 2.39, 21.48], [0.0, 5.98, 21.48], [0.0, 4.78, 23.17], [-1.69, 3.59, 23.17], [-1.69, 2.39, 24.86], [-0.0, 5.98, 24.86], [-0.01, 4.77, 26.59], [-1.7, 3.58, 26.55], [-1.72, 2.39, 28.23], [0.01, 5.94, 28.32], [-0.07, 4.67, 30.09], [-1.73, 3.46, 30.03], [-1.68, 7.4, 52.02], [-4.04, 7.65, 52.67], [-4.83, 6.54, 50.56], [-3.98, 4.15, 50.4], [-1.46, 7.72, 48.33], [-3.99, 7.72, 48.42], [-4.81, 6.57, 46.31], [-3.97, 4.17, 46.31], [-1.43, 7.76, 44.24], [-3.97, 7.76, 44.24], [-4.81, 6.57, 42.16], [-3.97, 4.17, 42.16], [-1.43, 7.76, 40.08], [-3.97, 7.76, 40.08], [-4.81, 6.57, 38.01], [-3.97, 4.17, 38.01], [-1.35, 7.74, 35.97], [-3.91, 7.77, 35.95], [-4.89, 6.48, 34.07], [-3.99, 4.09, 33.81], [-1.73, 7.35, 32.1], [-4.34, 6.91, 31.56], [1.7, 5.01, 52.02], [-0.66, 5.26, 52.67], [-1.45, 4.15, 50.56], [-0.6, 1.76, 50.4], [1.92, 5.33, 48.33], [-0.61, 5.33, 48.42], [-1.43, 4.18, 46.31], [-0.59, 1.78, 46.31], [1.95, 5.37, 44.24], [-0.59, 5.37, 44.24], [-1.43, 4.18, 42.16], [-0.59, 1.78, 42.16], [1.95, 5.37, 40.08], [-0.59, 5.37, 40.08], [-1.43, 4.18, 38.01], [-0.59, 1.78, 38.01], [1.84, 5.31, 36.02], [-0.67, 5.32, 35.86], [-1.42, 4.17, 33.68], [-0.62, 1.82, 34.03], [-0.66, 1.24, 31.64], [-0.05, 5.41, 31.85]], "relaxed_positions_A": [[-1.69, 6.9, 8.34], [-3.38, 5.9, 7.81], [-3.38, 9.56, 9.64], [-5.07, 3.61, 9.65], [-1.69, 7.16, 11.36], [-3.38, 5.97, 11.34], [-3.38, 4.78, 13.03], [-1.69, 8.37, 13.03], [-1.69, 7.17, 14.72], [-3.38, 5.98, 14.72], [-3.38, 4.78, 16.41], [-5.07, 3.59, 16.41], [-1.69, 7.17, 18.1], [-3.38, 5.98, 18.1], [-3.38, 9.56, 19.79], [-5.07, 3.59, 19.79], [-1.69, 7.17, 21.48], [-3.38, 5.98, 21.48], [-3.38, 4.78, 23.17], [-5.07, 3.59, 23.17], [-1.69, 7.17, 24.86], [-3.38, 5.98, 24.86], [-3.37, 4.78, 26.53], [-5.06, 3.59, 26.55], [-1.66, 7.18, 28.24], [-3.35, 6.02, 28.21], [-3.34, 4.6, 29.61], [-5.09, 3.7, 29.87], [-5.07, 6.9, 8.34], [-0.0, 1.12, 7.81], [-0.0, 4.78, 9.64], [1.69, 3.61, 9.65], [-5.07, 7.16, 11.36], [0.0, 1.19, 11.34], [0.0, 0.0, 13.03], [1.69, 3.59, 13.03], [1.69, 2.39, 14.72], [0.0, 1.2, 14.72], [0.0, 0.0, 16.41], [1.69, 3.59, 16.41], [-5.07, 7.17, 18.1], [0.0, 1.2, 18.1], [0.0, 4.78, 19.79], [1.69, 3.59, 19.79], [1.69, 2.39, 21.48], [0.0, 1.2, 21.48], [0.0, 0.0, 23.17], [1.69, 3.59, 23.17], [-5.07, 7.17, 24.86], [0.0, 1.2, 24.86], [-3.38, 9.56, 26.54], [1.69, 3.59, 26.55], [-5.08, 7.13, 28.22], [-0.03, 1.21, 28.2], [-0.02, 0.04, 29.85], [1.76, 3.57, 29.87], [-1.69, 2.12, 8.34], [-0.0, 5.9, 7.81], [-3.38, 4.78, 9.64], [-1.69, 3.61, 9.65], [-1.69, 2.38, 11.36], [0.0, 5.97, 11.34], [0.0, 4.78, 13.03], [-1.69, 3.59, 13.03], [-1.69, 2.39, 14.72], [0.0, 5.98, 14.72], [0.0, 4.78, 16.41], [-1.69, 3.59, 16.41], [-1.69, 2.39, 18.1], [0.0, 5.98, 18.1], [-3.38, 4.78, 19.79], [-1.69, 3.59, 19.79], [-1.69, 2.39, 21.48], [0.0, 5.98, 21.48], [0.0, 4.78, 23.17], [-1.69, 3.59, 23.17], [-1.69, 2.39, 24.86], [0.0, 5.98, 24.86], [-0.01, 4.78, 26.59], [-1.7, 3.58, 26.56], [-1.72, 2.4, 28.24], [0.01, 5.94, 28.33], [-0.05, 4.67, 30.1], [-1.71, 3.47, 30.06], [-1.7, 7.38, 52.01], [-4.06, 7.64, 52.66], [-4.85, 6.53, 50.56], [-4.0, 4.14, 50.39], [-1.47, 7.71, 48.32], [-4.01, 7.71, 48.42], [-4.83, 6.55, 46.31], [-3.99, 4.16, 46.31], [-1.45, 7.75, 44.23], [-3.99, 7.74, 44.23], [-4.83, 6.55, 42.16], [-3.99, 4.16, 42.16], [-1.45, 7.75, 40.08], [-3.99, 7.74, 40.08], [-4.83, 6.55, 38.0], [-3.99, 4.16, 38.0], [-1.36, 7.72, 35.95], [-3.91, 7.77, 35.96], [-4.87, 6.48, 34.05], [-3.99, 4.09, 33.83], [-1.74, 7.33, 32.11], [-4.33, 6.86, 31.55], [1.68, 4.99, 52.01], [-0.68, 5.25, 52.66], [-1.47, 4.14, 50.56], [-0.62, 1.75, 50.39], [1.91, 5.32, 48.32], [-0.63, 5.32, 48.42], [-1.45, 4.16, 46.31], [-0.61, 1.77, 46.31], [1.93, 5.36, 44.23], [-0.61, 5.35, 44.23], [-1.45, 4.16, 42.16], [-0.61, 1.77, 42.16], [1.93, 5.36, 40.08], [-0.61, 5.35, 40.08], [-1.45, 4.16, 38.0], [-0.61, 1.77, 38.0], [1.81, 5.3, 35.99], [-0.69, 5.3, 35.85], [-1.43, 4.16, 33.61], [-0.6, 1.83, 34.06], [-0.61, 1.23, 31.64], [-0.02, 5.45, 31.86]], "largest_force_eV_per_A": 0.013}, "notes_on_the_results": {"warnings": ["In r²SCAN's narrower gaps the two crystals' bands overlap, so charge that passes between them may make the offsets too small."]}, "run_times": ["structure search with the learned potential PET-MAD and D3 (128 atoms): 234 s on 16 vCPUs (AMD EPYC).", "r²SCAN+rVV10 potentials and edges of a bulk crystal in our DFT code, 2 runs (2 atoms): 4 to 13 s each on 16 vCPUs (AMD EPYC, Intel Xeon).", "HSE06 band edges of a bulk crystal in our DFT code, 2 runs (2 atoms): 7 to 8 s each on 16 vCPUs (Intel Xeon).", "r²SCAN+rVV10 relaxation of a slab in our DFT code, 3 runs (44 to 128 atoms): 34 to 407 s each on 16 vCPUs (AMD EPYC).", "r²SCAN+rVV10 single point of a slab in our DFT code, 3 runs (44 to 128 atoms): 31 to 206 s each on 16 vCPUs (AMD EPYC)."]}